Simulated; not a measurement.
{"formula": "K6AlSb3", "space_group": "P2_1/m", "property": "orbital make-up of the electronic states", "method": {"name": "r²SCAN+rVV10, with Löwdin's projections of the states", "program": "our DFT code", "known_error": "In our tests on 61 crystals, our DFT code and VASP agreed within 0.05 eV on a centre and 1 point on a share nine times in ten, but another choice of orbitals often changes a share by 10 to 60% of itself, and typically moves a centre by 0.1 eV, or by 0.3 for an early metal's d and 0.7 for a metal's p."}, "notes": ["Our DFT code projects the states on free atoms' orbitals, made orthogonal by Löwdin's method, and our own script averages over energy, so counts and shares are approximate.", "A shell's centre is the mean energy of the middle 80% of its filled states, over all its element's atoms, and its marks are the means around their 10% and 90% points. Its count includes its share of the bonds, so a formally empty shell has one too.", "Energies are from the valence-band top, and states are counted down to −17 eV. A shell may have gaps between its marks, so its centre is a mean and needn't be a level. Weight in a distant band can pull a mark far out, and the centre too.", "The shares of the highest filled and the lowest empty state are means over any states that are degenerate with them. Those within 0.3 eV can differ, since a flatter band nearby can outweigh that state.", "These states are calculated without spin–orbit coupling, which would split Sb 5p.", "The remaining notes are on the crystal's structure and ground state.", "Without spin–orbit coupling, a narrow gap in r²SCAN+rVV10 of a compound of Sb, Te, Hg or Tl can be too wide as well as too narrow."], "caution": "Some of these results are doubtful; see the notes after them.", "structure": {"cell": {"a": 10.292, "b": 5.967, "c": 11.933, "beta": 100.57}, "sites": [["K", "2e", 0.0401, 0.25, 0.0773], ["K", "2e", 0.0531, 0.25, 0.4549], ["K", "2e", 0.3661, 0.25, 0.9804], ["K", "2e", 0.3815, 0.25, 0.3283], ["K", "2e", 0.4073, 0.25, 0.633], ["K", "2e", 0.7481, 0.25, 0.2147], ["Al", "2e", 0.8212, 0.25, 0.72], ["Sb", "2e", 0.0765, 0.25, 0.7755], ["Sb", "2e", 0.6696, 0.25, 0.8775], ["Sb", "2e", 0.7107, 0.25, 0.5055]], "relaxed_in": "r²SCAN+rVV10", "starting_structure": "a guess, made by putting other elements into another crystal's structure, and relaxing or resizing it with learned potentials"}, "values": {"filled_shells": {"K 3p": {"electrons_per_atom": 6.0, "centre_eV": -15.07, "lower_mark_eV": -15.3, "upper_mark_eV": -14.9}, "Al 3p": {"electrons_per_atom": 2.1, "centre_eV": null, "lower_mark_eV": null, "upper_mark_eV": -1.4}, "Sb 5s": {"electrons_per_atom": 1.7, "centre_eV": -8.34, "lower_mark_eV": -8.9, "upper_mark_eV": -5.9}, "Sb 5p": {"electrons_per_atom": 4.5, "centre_eV": -1.18, "lower_mark_eV": -2.9, "upper_mark_eV": -0.4}}, "shares_within_0.3_eV_of_the_valence_band_top_percent": {"Sb 5p": 91, "the rest": 8}, "shares_within_0.3_eV_of_the_conduction_band_bottom_percent": {"Al 3p": 23, "Sb 5p": 14, "Sb 5s": 10, "the rest": 53}, "shares_of_the_highest_filled_state_percent": {"Sb 5p": 83, "the rest": 16}, "shares_of_the_lowest_empty_state_percent": {"Sb 5s": 26, "Sb 5p": 6, "the rest": 67}}, "ground_state": {"method": "r²SCAN+rVV10", "program": "our DFT code", "energy_above_hull_meV_per_atom": 0, "magnetic_order": "none"}, "notes_on_the_results": {"notes": ["Part of Al 3p lies far down, among the s bands, which pull its lower mark down to −8.2 eV, and can pull its centre too, which comes out at −3.40 eV, so neither is given as a value.", "The highest energy at which K 3p holds most of the states is −14.77 eV, and the next band begins 5.70 eV above that.", "The rest of the states lies in shells that aren't named, such as most elements' outer s, or in no orbital, as between the atoms. At the conduction-band bottom it is so large that the named shells are a poor description. Most metals' empty p shells aren't projected on, so their neighbours' counts and shares take in part of that weight."]}, "run_times": {"this_property": ["Our DFT code, r²SCAN+rVV10 single point with density of states (20 atoms, 45 k-points, 300-point k-mesh for the density of states): 3.4 min on 16 vCPUs (Intel Xeon)."]}}